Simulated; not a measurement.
{"material": "P-4m2 InGaP₂(100) [zincblende (110)] on P6₃/mmc CaIn₂P₂(10-10)", "family": "junctions of semiconductors and insulators", "design": {"substrate": "CaIn2P2", "film": "InGaP2", "fit": 1}, "method": "One abrupt interface between two stoichiometric slabs in vacuum, at 0 K, with the film strained to the substrate. Indices are on the axes of each space group's standard setting. Each crystal was relaxed beforehand in r²SCAN+rVV10 in VASP. The learned potential PET-MAD ranked its faces and endings, and with D3 chose the arrangement, and but for magnetic metals and some other magnets set the film's thinning and inner displacements and each slab's far face, which DFT holds as they are. r²SCAN+rVV10 in our DFT code (PAW, 480 eV, dipole correction) relaxed up to 6 Å on each side of the interface, and the same atoms of each slab alone, for up to three pairs of endings. The values are those of the pair with the highest work of separation less the cost of its two cuts, which is the potential's less what the bare slabs gain in DFT. Band edges are those of the unstrained bulk crystals in HSE06, plus any spin–orbit shift from r²SCAN in VASP, lined up by the atoms' potentials in each slab's middle, and followed to the interface along any field there.", "check_against_measurements": {"summary": "The valence offsets were compared with published measurements on 103 pairs, whatever face was measured, and the conduction offsets on 40, many of them derived from measured gaps. They were 0.91 and 0.93 eV off (root mean square). Half of the valence offsets were within 0.38 eV, but 19 missed by over 1 eV, and the worst by 3.9 eV. Sorted afterwards, those with a face that is said to be made neutral by a partly filled plane, or with a warning of a field, did no better than predicting no change, and those with a gap of over 6 eV were about 1.2 eV off. The work and the dipole are unchecked. About a fifth of the library was added after this comparison: most of its magnets, ordered alloys and semimetals, every crystal of over 24 atoms, and those with Pr, Nd or a noble gas.", "properties": {"valence offset": {"bar": "missed, with a mean error in a change of 0.92 eV, against a bar of 0.35 and 1.76 for predicting no change", "least_change_taken_as_resolved": "0.95 eV"}, "conduction offset": {"bar": "missed, with a mean error in a change of 0.70 eV, against a bar of 0.35 and 1.42 for predicting no change", "least_change_taken_as_resolved": "0.95 eV"}}}, "warnings": ["Under this face, InGaP₂'s ordered cell has planes with unlike shares of In and Ga, where a random alloy's are alike. So its bare levels and the values belong to this ordering and ending, and needn't be the alloy's.", "InGaP₂ is a small ordered cell, which stands for a crystal whose mixed atoms are usually disordered. Its gap and band edges may differ from a random one's by a few tenths of an eV.", "Nothing tests how far the two crystals would react in time, or whether this interface could be grown. Other faces, endings or oxygen contents can give very different values."], "caution": "Some of these results are doubtful; see the notes after them.", "substrate": {"formula": "CaIn2P2", "space_group": "P6_3/mmc", "lattice_lengths_A": [4.036, 4.036, 17.422], "face": "(10-10)", "cells_in_the_ending": 1, "outer_planes_before_relaxing": "In₂, P₂ at 1.2 Å, Ca₂ at 2.3 Å", "on_the_relaxed_bare_face": "each element's outermost atom lies at a depth of 0.0 Å for In, 0.5 Å for P and 1.9 Å for Ca", "hse06_gap_eV": 1.14, "r2scan_rvv10_gap_without_spin_orbit_coupling_eV": 0.86, "spin_orbit_coupling_included": true, "bare_ionisation_energy_eV": 3.31, "bare_electron_affinity_eV": 2.17}, "film": {"formula": "InGaP2", "space_group": "P-4m2", "lattice_lengths_A": [3.985, 3.985, 5.709], "face": "(100)", "cells_in_the_ending": 1, "outer_planes_before_relaxing": "InP, GaP at 2.0 Å", "on_the_relaxed_bare_face": "each element's outermost atom lies at a depth of 0.0 Å for P, 0.6 Å for In and 2.1 Å for Ga", "note": "The lattice lengths are the unstrained crystal's, and the bare levels the strained film's.", "hse06_gap_eV": 1.78, "r2scan_rvv10_gap_without_spin_orbit_coupling_eV": 1.39, "spin_orbit_coupling_included": true, "bare_ionisation_energy_eV": 5.47, "bare_electron_affinity_eV": 3.69}, "fit": "3 cells of InGaP₂(100) on 1 of CaIn₂P₂(10-10), with [010] along [1-210], in 70.3 Å² and 142 atoms; the film is strained by +1.7% and +1.3% in the plane and −0.8% along its normal", "values": {"valence_offset_eV": -1.35, "conduction_offset_eV": -0.71, "work_of_separation_J_per_m2": 0.82, "shortest_distance_across_A": 2.53, "interface_dipole_eV": 0.81, "alignment": "staggered (type II), with the lower conduction edge in InGaP₂ and the higher valence edge in CaIn₂P₂"}, "standard_errors": {}, "definitions": {"valence_offset_eV": "The film's valence edge less the substrate's.", "conduction_offset_eV": "The film's conduction edge less the substrate's.", "work_of_separation_J_per_m2": "The energy to part the interface into two relaxed slabs, with the film still strained.", "shortest_distance_across_A": "The shortest distance between an atom of the substrate and one of the film.", "interface_dipole_eV": "How far joining raises the film's levels against the substrate's, from where a common vacuum level puts them."}, "search": ["the learned potential PET-MAD, with D3's dispersion, relaxed 32 placings of 2 pairs of endings, and has a work of separation of 0.82 J/m² for this one", "CaIn₂P₂ ends, before relaxing and in one cell of its face, in In₂, P₂ at 1.2 Å, Ca₂ at 2.3 Å", "InGaP₂ ends, before relaxing and in one cell of its face, in InP, GaP at 2.0 Å", "InGaP₂'s indices are on its ordered cell's axes, and its (100) is the (110) face of its parent zincblende"], "other_endings": ["in the same DFT with InGaP₂ ending in GaP, InP at 2.0 Å, which ranks 0.40 J/m² behind: valence offset −1.83 eV, conduction offset −1.19 eV, dipole +0.65 eV and work of separation 0.42 J/m², with a bare ionisation energy of 5.79 eV for InGaP₂ and P–In nearest across (its joined cell's furthest atom, of Ga, moved 0.64 Å; less sure, for charge in r²SCAN's own bands and states deep in a bare slab's gap)"], "bonding": "shortest distance across 2.53 Å (In–P, the film's atom first); contacts within 1.17 times their covalent radii and 0.7 Å of both atoms' shortest: In–P 2.8 per nm² at 2.53–2.71 Å, P–In 1.4 per nm² at 2.55 Å, P–Ca 2.8 per nm² at 2.99–3.07 Å", "structure": {"cell_A": [[4.036, 0.0, 0.0], [0.0, 17.422, 0.0], [0.0, 0.0, 61.44]], "symbols": "In In P P Ca Ca In In P P In In P P Ca Ca In In P P In In P P Ca Ca In In P P In In P P Ca Ca In In P P In In P P Ca Ca In In P P In In P P Ca Ca In In P P In In P P Ca Ca P P In In Ga P In P Ga P In P Ga P In P Ga P In P Ga P In P Ga P In P Ga P In P Ga P In P Ga P In P Ga P In P Ga P In P Ga P In P Ga P In P Ga P In P Ga P In P Ga P In P Ga P In P Ga P In P", "substrate_atoms": 70, "positions_from_the_learned_potential_A": [[4.04, 14.46, 6.59], [4.03, 11.68, 6.61], [2.02, 10.34, 7.3], [2.02, 15.81, 7.28], [4.03, 0.17, 8.63], [4.03, 8.54, 8.63], [2.02, 14.47, 9.67], [2.02, 11.67, 9.68], [2.02, 6.94, 9.65], [2.01, 1.78, 9.66], [4.03, 2.98, 10.75], [4.03, 5.74, 10.74], [4.03, 10.52, 10.82], [4.03, 15.62, 10.82], [2.02, 0.08, 11.99], [2.02, 8.63, 11.99], [4.04, 14.46, 13.16], [4.04, 11.68, 13.16], [4.04, 6.92, 13.16], [4.04, 1.79, 13.16], [2.02, 2.97, 14.33], [2.02, 5.75, 14.33], [2.02, 10.5, 14.33], [2.02, 15.63, 14.33], [4.04, 0.0, 15.49], [4.04, 8.71, 15.49], [2.02, 14.46, 16.66], [2.02, 11.68, 16.66], [2.02, 6.92, 16.66], [2.02, 1.79, 16.66], [0.0, 2.97, 17.82], [0.0, 5.75, 17.82], [0.0, 10.5, 17.82], [0.0, 15.63, 17.82], [2.02, 0.0, 18.99], [2.02, 8.71, 18.99], [4.04, 14.46, 20.15], [4.04, 11.68, 20.15], [4.04, 6.92, 20.15], [4.04, 1.79, 20.15], [2.02, 2.97, 21.32], [2.02, 5.75, 21.32], [2.02, 10.5, 21.32], [2.02, 15.63, 21.32], [4.04, 0.0, 22.48], [4.04, 8.71, 22.48], [2.02, 14.46, 23.65], [2.02, 11.68, 23.65], [2.02, 6.92, 23.65], [2.02, 1.79, 23.65], [0.0, 2.97, 24.81], [0.0, 5.75, 24.81], [0.0, 10.5, 24.81], [0.0, 15.63, 24.81], [2.02, 17.22, 26.09], [2.02, 8.86, 25.99], [4.04, 14.33, 27.2], [0.0, 11.58, 27.31], [0.01, 7.08, 27.08], [4.03, 1.68, 27.22], [2.01, 3.3, 27.43], [2.03, 5.97, 28.14], [2.02, 10.4, 28.41], [2.02, 15.45, 28.34], [0.0, 16.53, 29.97], [0.0, 8.98, 29.76], [2.03, 6.65, 30.68], [2.02, 1.14, 30.67], [0.0, 2.54, 29.87], [0.01, 5.09, 31.04], [0.01, 11.24, 54.16], [2.03, 12.28, 54.85], [2.03, 13.78, 52.75], [0.02, 9.51, 52.59], [0.01, 10.89, 50.63], [2.03, 12.22, 50.69], [2.02, 13.78, 48.69], [0.01, 9.53, 48.69], [0.01, 10.87, 46.71], [2.02, 12.18, 46.71], [2.02, 13.78, 44.73], [0.01, 9.53, 44.74], [0.01, 10.87, 42.76], [2.02, 12.18, 42.76], [2.02, 13.78, 40.78], [0.01, 9.53, 40.78], [0.01, 10.87, 38.81], [2.02, 12.18, 38.81], [2.03, 13.75, 36.84], [0.01, 9.57, 36.8], [0.01, 10.81, 34.75], [2.03, 12.14, 34.79], [2.03, 14.07, 33.23], [0.01, 9.58, 32.72], [0.01, 5.43, 54.16], [2.03, 6.48, 54.85], [2.03, 7.97, 52.75], [0.02, 3.7, 52.59], [0.01, 5.09, 50.63], [2.03, 6.41, 50.69], [2.02, 7.97, 48.69], [0.01, 3.72, 48.69], [0.01, 5.06, 46.71], [2.02, 6.37, 46.71], [2.02, 7.97, 44.73], [0.01, 3.72, 44.74], [0.01, 5.06, 42.76], [2.02, 6.37, 42.76], [2.02, 7.97, 40.78], [0.01, 3.72, 40.78], [0.01, 5.06, 38.81], [2.02, 6.37, 38.81], [2.03, 8.01, 36.86], [0.01, 3.7, 36.9], [0.01, 5.13, 35.04], [2.03, 6.41, 34.89], [2.03, 8.1, 33.0], [0.02, 3.74, 33.18], [0.01, 17.05, 54.16], [2.03, 0.67, 54.85], [2.03, 2.16, 52.75], [0.02, 15.32, 52.59], [0.01, 16.7, 50.63], [2.03, 0.6, 50.69], [2.02, 2.16, 48.69], [0.01, 15.34, 48.69], [0.01, 16.68, 46.71], [2.02, 0.57, 46.71], [2.02, 2.16, 44.73], [0.01, 15.34, 44.74], [0.01, 16.68, 42.76], [2.02, 0.57, 42.76], [2.02, 2.16, 40.78], [0.01, 15.34, 40.78], [0.01, 16.68, 38.81], [2.02, 0.57, 38.81], [2.03, 2.15, 36.84], [0.01, 15.31, 36.82], [0.01, 16.67, 34.86], [2.03, 0.54, 34.86], [2.03, 2.22, 32.98], [0.01, 15.44, 32.76]], "relaxed_positions_A": [[4.04, 14.46, 6.59], [4.03, 11.68, 6.61], [2.02, 10.34, 7.3], [2.02, 15.81, 7.28], [4.03, 0.17, 8.63], [4.03, 8.54, 8.63], [2.02, 14.47, 9.67], [2.02, 11.67, 9.68], [2.02, 6.94, 9.65], [2.01, 1.78, 9.66], [4.03, 2.98, 10.75], [4.03, 5.74, 10.74], [4.03, 10.52, 10.82], [4.03, 15.62, 10.82], [2.02, 0.08, 11.99], [2.02, 8.63, 11.99], [4.04, 14.46, 13.16], [4.04, 11.68, 13.16], [4.04, 6.92, 13.16], [4.04, 1.79, 13.16], [2.02, 2.97, 14.33], [2.02, 5.75, 14.33], [2.02, 10.5, 14.33], [2.02, 15.63, 14.33], [4.04, 0.0, 15.49], [4.04, 8.71, 15.49], [2.02, 14.46, 16.66], [2.02, 11.68, 16.66], [2.02, 6.92, 16.66], [2.02, 1.79, 16.66], [0.0, 2.97, 17.82], [0.0, 5.75, 17.82], [0.0, 10.5, 17.82], [0.0, 15.63, 17.82], [2.02, 0.0, 18.99], [2.02, 8.71, 18.99], [4.04, 14.46, 20.15], [4.04, 11.68, 20.15], [4.04, 6.92, 20.15], [4.04, 1.79, 20.15], [2.02, 2.97, 21.32], [2.02, 5.75, 21.32], [2.02, 10.5, 21.32], [2.02, 15.63, 21.32], [4.04, 0.0, 22.48], [4.04, 8.71, 22.48], [2.02, 14.46, 23.65], [2.02, 11.68, 23.65], [2.02, 6.92, 23.65], [2.02, 1.79, 23.65], [0.0, 2.97, 24.81], [0.0, 5.75, 24.81], [0.0, 10.5, 24.81], [0.0, 15.63, 24.81], [2.02, 17.2, 26.09], [2.02, 8.88, 25.99], [4.04, 14.33, 27.17], [0.0, 11.57, 27.29], [0.0, 7.09, 27.09], [4.04, 1.68, 27.21], [2.02, 3.3, 27.5], [2.02, 6.01, 28.15], [2.02, 10.42, 28.43], [2.02, 15.45, 28.34], [0.0, 16.48, 29.97], [0.0, 8.97, 29.7], [2.02, 6.61, 30.7], [2.02, 1.11, 30.67], [0.0, 2.5, 29.85], [0.01, 5.05, 31.02], [0.01, 11.23, 54.18], [2.03, 12.28, 54.86], [2.04, 13.77, 52.77], [0.02, 9.51, 52.6], [0.01, 10.89, 50.64], [2.03, 12.21, 50.71], [2.03, 13.77, 48.7], [0.01, 9.52, 48.7], [0.01, 10.86, 46.73], [2.03, 12.18, 46.73], [2.03, 13.77, 44.75], [0.01, 9.52, 44.75], [0.01, 10.86, 42.78], [2.03, 12.18, 42.78], [2.03, 13.77, 40.8], [0.01, 9.52, 40.8], [0.01, 10.86, 38.82], [2.03, 12.18, 38.82], [2.03, 13.73, 36.83], [0.01, 9.55, 36.83], [0.01, 10.78, 34.74], [2.03, 12.12, 34.8], [2.03, 14.04, 33.22], [0.01, 9.58, 32.71], [0.01, 5.43, 54.18], [2.03, 6.47, 54.86], [2.04, 7.96, 52.77], [0.02, 3.7, 52.6], [0.01, 5.08, 50.64], [2.03, 6.4, 50.71], [2.03, 7.96, 48.7], [0.01, 3.72, 48.7], [0.01, 5.06, 46.73], [2.03, 6.37, 46.73], [2.03, 7.96, 44.75], [0.01, 3.72, 44.75], [0.01, 5.06, 42.78], [2.03, 6.37, 42.78], [2.03, 7.96, 40.8], [0.01, 3.72, 40.8], [0.01, 5.06, 38.82], [2.03, 6.37, 38.82], [2.03, 8.0, 36.86], [0.01, 3.69, 36.92], [0.01, 5.12, 35.03], [2.03, 6.4, 34.89], [2.03, 8.08, 32.97], [0.01, 3.72, 33.19], [0.01, 17.04, 54.18], [2.03, 0.66, 54.86], [2.04, 2.15, 52.77], [0.02, 15.31, 52.6], [0.01, 16.69, 50.64], [2.03, 0.6, 50.71], [2.03, 2.16, 48.7], [0.01, 15.33, 48.7], [0.01, 16.67, 46.73], [2.03, 0.56, 46.73], [2.03, 2.16, 44.75], [0.01, 15.33, 44.75], [0.01, 16.67, 42.78], [2.03, 0.56, 42.78], [2.03, 2.16, 40.8], [0.01, 15.33, 40.8], [0.01, 16.67, 38.82], [2.03, 0.56, 38.82], [2.03, 2.14, 36.84], [0.01, 15.3, 36.84], [0.01, 16.65, 34.86], [2.03, 0.53, 34.86], [2.02, 2.2, 32.95], [0.01, 15.43, 32.77]], "largest_force_eV_per_A": 0.023}, "notes_on_the_results": {"warnings": ["Alone, the slab of CaIn₂P₂ has states deep in its gap, as a face that isn't fully reconstructed does. Its bare levels, the dipole and the work may therefore be far from a real surface's, and so may the line-up where the crystals hardly bond.", "The joined cell has rearranged, moving an atom of In in CaIn₂P₂ by 2.0 Å, and another search could end elsewhere."]}, "run_times": ["structure search with the learned potential PET-MAD and D3 (142 atoms): 313 s on 16 vCPUs (AMD EPYC).", "r²SCAN+rVV10 potentials and edges of a bulk crystal in our DFT code, 2 runs (4 to 10 atoms): 5 to 14 s each on 16 vCPUs (AMD EPYC, Intel Xeon).", "HSE06 band edges of a bulk crystal in our DFT code, 2 runs (4 to 10 atoms): 8 to 13 s each on 16 vCPUs (AMD EPYC, Intel Xeon).", "r²SCAN+rVV10 relaxation of a slab in our DFT code, 5 runs (70 to 142 atoms): 95 to 998 s each on 16 vCPUs (AMD EPYC, Intel Xeon).", "r²SCAN+rVV10 single point of a slab in our DFT code, 5 runs (70 to 142 atoms): 47 to 338 s each on 16 vCPUs (AMD EPYC, Intel Xeon)."]}